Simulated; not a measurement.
{"formula": "CaIn2O4", "space_group": "Cmcm", "property": "lattice thermal conductivity", "of": {"temperature_K": 300}, "method": {"name": "the phonons' Boltzmann equation with three-phonon, four-phonon and isotope scattering, and wave-like tunnelling between branches, on forces from r²SCAN", "program": "The DFT code, phono3py 4.13 and FourPhonon 1.3, with our own scripts for the force constants", "known_error": "In our test of r²SCAN near 300 K on 44 crystals that are bonded in three dimensions, it lay typically 13% above single crystals' measured values and 50% above polycrystals', and one in ten was off by a factor of 2."}, "notes": ["The crystal is taken as perfectly ordered, and any mixing of its elements on one kind of site, as in a solid solution, would usually lower the conductivity, and greatly if their masses differ widely.", "The conductivity is a mean over directions, for the perfect lattice as it is at 0 K, whether or not that survives to this temperature.", "The force constants were fitted to the forces in 100 randomly displaced supercells, with Born charges found by perturbation theory with r²SCAN.", "The strongest bonds set the cubic forces' share, which says little of a loosely held atom.", "The carriers' medians are weighted by the heat that each mode carries, and that of the free path needn't be the product of the other two. These medians follow whichever modes still carry the heat, so more scattering can raise them.", "Branches are counted from the lowest at each wavevector.", "The phonons' mesh has 650 wavevectors, and a listed mode's share of the heat is that of all its equivalent wavevectors together. The modes nearest Γ also stand for the longer waves that the mesh misses, so their shares, and those of the lowest frequencies, depend on the mesh.", "Tunnelling between branches is in the conductivity, and is left out of the shares of the heat and of the medians.", "Wavevectors q are in the reciprocal axes of the conventional cell.", "The remaining notes are on the crystal's structure and ground state.", "The gap of an oxide of Zn, Cd, In or tetravalent Sn in r²SCAN is often half the real one."], "caution": "Some of these results are doubtful; see the notes after them.", "values": {"conductivity_W_per_m_K": 7.1, "conductivity_by_axis_W_per_m_K": {"a": 8.6, "b": 6.9, "c": 5.9}, "isotopically_pure_conductivity_W_per_m_K": 7.2, "conductivity_in_100_nm_grains_W_per_m_K": 5.0, "conductivity_by_axis_within_one_100_nm_grain_W_per_m_K": {"a": 7.0, "b": 4.1, "c": 3.9}, "frequency_below_which_heat_is_carried_in_100_nm_grains_cm-1": {"50%": 101, "90%": 277}, "percent_of_heat_by_the_lowest_three_branches_in_100_nm_grains": 40, "lattice_thermal_diffusivity_mm2_per_s": 2.7, "isochoric_heat_capacity_MJ_per_m3_K": 2.68, "heat_carriers": {"median_free_path_nm": 29, "median_speed_km_per_s": 3.0, "median_lifetime_ps": 8.0, "percent_of_heat_capacity_that_carries_half_the_heat": 1.1}, "frequency_below_which_heat_is_carried_cm-1": {"50%": 73, "90%": 228}, "percent_of_heat_by_frequency_cm-1": {"0 to 50": 31, "50 to 100": 33, "100 to 150": 15, "150 to 200": 10, "200 to 250": 4, "250 to 300": 2, "300 to 350": 1, "over 350": 5}, "percent_of_heat_by_branch": {"1": 14, "2": 23, "3": 16, "4": 9, "5": 9, "6": 2, "7 to 42": 28}, "modes_that_carry_the_most_heat": [{"branch": 3, "at": "q = (0, 1/5, 0)", "equivalent_wavevectors": 2, "frequency_cm-1": 41, "speed_km_per_s": 6.4, "lifetime_ps": 79, "percent_of_heat": 5.7}, {"branch": 4, "at": "q = (0, 1/5, 1/5)", "equivalent_wavevectors": 4, "frequency_cm-1": 57, "speed_km_per_s": 6.2, "lifetime_ps": 24, "percent_of_heat": 2.8}, {"branch": 2, "at": "q = (1/13, 1/5, 0)", "equivalent_wavevectors": 4, "frequency_cm-1": 39, "speed_km_per_s": 3.8, "lifetime_ps": 52, "percent_of_heat": 2.7}, {"branch": 3, "at": "q = (0, 0, 1/5)", "equivalent_wavevectors": 2, "frequency_cm-1": 39, "speed_km_per_s": 6.1, "lifetime_ps": 41, "percent_of_heat": 2.7}, {"branch": 2, "at": "q = (1/13, 1/5, 1/5)", "equivalent_wavevectors": 8, "frequency_cm-1": 47, "speed_km_per_s": 3.7, "lifetime_ps": 29, "percent_of_heat": 2.5}, {"branch": 2, "at": "q = (0, 1/5, 1/5)", "equivalent_wavevectors": 4, "frequency_cm-1": 29, "speed_km_per_s": 3.1, "lifetime_ps": 73, "percent_of_heat": 2.2}, {"branch": 2, "at": "q = (1/13, 0, 1/5)", "equivalent_wavevectors": 4, "frequency_cm-1": 37, "speed_km_per_s": 3.8, "lifetime_ps": 34, "percent_of_heat": 1.8}, {"branch": 2, "at": "q = (0, 1/5, 0)", "equivalent_wavevectors": 2, "frequency_cm-1": 22, "speed_km_per_s": 3.5, "lifetime_ps": 71, "percent_of_heat": 1.5}], "heat_capacity_weighted_anharmonic_linewidth_percent_of_frequency": 2.4, "cubic_forces_at_classical_thermal_displacements_percent_of_harmonic": 16, "four_phonon_percent_of_heat_carrying_phonons_scattering": 14, "tunnelling_percent_of_conductivity": 6}, "structure": {"cell": {"a": 3.201, "b": 10.573, "c": 10.459}, "sites": [["Ca", "4c", 0, 0.1118, 0.25], ["In", "8f", 0, 0.3659, 0.0725], ["O", "4a", 0, 0, 0], ["O", "4c", 0, 0.4568, 0.25], ["O", "8f", 0, 0.2727, 0.6125]], "relaxed_in": "r²SCAN", "starting_structure": "a guess, made by putting other elements into another crystal's structure, and relaxing or resizing it with learned potentials"}, "ground_state": {"method": "r²SCAN", "program": "dft", "energy_above_hull_meV_per_atom": 14, "magnetic_order": "none"}, "notes_on_the_results": {"notes": ["The conductivity would be 20% higher without four-phonon scattering, and 1% lower in the relaxation-time approximation.", "Our own correction for the longest sound waves, which phono3py's mesh samples poorly, gives 11% of the conductivity.", "The grains' walls are taken to scatter every phonon. The conductivity in grains includes 0.43 W/(m K) of tunnelling, which was calculated again with the walls' scattering added to the modes' widths. The values by axis within one grain include tunnelling.", "Tunnelling isn't calculated again for the mean values without four-phonon scattering and with one isotope of each element, but is held at 0.42 W/(m K).", "By the fitted force constants, the lowest optical mode at Γ is 54 cm⁻¹, moving the atoms mostly along a, with 88% of its kinetic energy on In and 12% on O; and the lowest mode of the waves that double the cell, at q = (0, 0, 1/2), is 39 cm⁻¹, moving the atoms mostly along a, with 78% of its kinetic energy on In and 16% on O. Under 40 cm⁻¹ the fit can be off by tens of cm⁻¹, and can hide a weak instability. A mode can be low because its atoms are heavy, so these shares needn't show which atom is held most loosely.", "A separate calculation of its harmonic spectrum, by frozen waves, found no imaginary mode at its own wavevectors.", "The remaining notes are on the crystal's structure and ground state.", "The crystal lies 14 meV per atom above another structure of this formula, one built by analogy with a form of SrIn₂O₄, in space group Pnma."]}, "run_times": {"this_property": ["Drawing of randomly displaced supercells: 2 s on 4 vCPUs (Intel Xeon).", "r²SCAN single point, 64 runs: from 13 s (70 atoms, 2 k-points) to 37 s (70 atoms, 4 k-points) on 4 vCPUs (AMD EPYC), summing to 26 min.", "r²SCAN single point, 40 runs: from 9 s (56 atoms, 2×2×2 k-mesh) to 20 s (70 atoms, 12 k-points) on 16 vCPUs (AMD EPYC), summing to 8.6 min.", "r²SCAN DFPT permittivity and Born charges with their ground state (14 atoms, 80 k-points, further k-points of its own for the field's response): 37 s on 16 vCPUs (AMD EPYC).", "phono3py and FourPhonon, phonon Boltzmann transport with three-phonon scattering and randomly sampled four-phonon processes, after a fit of force constants to given forces (14 atoms, 650 three-phonon q-points): 3.5 min on 16 vCPUs (Intel Xeon).", "Together these used 5.1 vCPU-hours."]}}